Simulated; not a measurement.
{"film": "amorphous In–Ga–Zn oxide (In:Ga:Zn = 1:2:1)", "defect": "one added O", "series": "Added O atoms in amorphous In–Ga–Zn oxide (In:Ga:Zn = 1:2:1), from site to site", "method": "Plane-wave PAW DFT in our DFT code, at the one k-point (¼, ¼, ¼) and at the film's own fixed lattice. r²SCAN found the structures, with the middle of a smooth cutoff at 330 eV in the searches and then at 540 eV. HSE06, DD-PBE0 and HISS are single points at those structures, at 510 eV. DD-PBE0 has 1/ε∞ = 0.287 of exact exchange, by the film's calculated ε∞, and HISS is a double range-separated hybrid. An even number of electrons was relaxed without spin, and then tested for a lower magnetic state in r²SCAN, but in the hybrids only at a peroxide's saddles with a narrow gap. \"HSE06, relaxed\" is no single point, but has each structure converged again in HSE06. At each charge DFT relaxed starting structures about the site. Where a first round of those gave a form of the wanted sort, with an even number of electrons, a learned potential proposed more. The lowest form of that sort was taken, which needn't be the lowest in the cell. Where hops were searched, it then settled, step by step, into any lower minimum that it reaches with its charge kept, either over less than 0.2 eV or, if that minimum is no hop away, by a way no higher than its lowest hop. The film wasn't annealed about it. At −2 the added O is an oxide ion like the rest, and is taken to be the one that is left over when all O are matched to the perfect film's sites by the least movement. At 0 two O are bonded, as a peroxide. The first starts lay within about 3.5 Å of the chosen O, and were followed wherever they relaxed to. The charge −1, which has one hole within 4.2 Å of the added O, was searched from their forms. A single hole counts as trapped if two atoms have at least 0.45 of its spin in r²SCAN, by Hirshfeld's moments. r²SCAN tends to spread a hole, and to distort the film too little about it. It may find none where a hybrid would, and the hybrids' single points may bind one too weakly. That, or a missed form, would make the correlation energy U too low. So a hole was also relaxed in HSE06 directly, with the metals pushed back from one O near the defect, and the spin set there. It began from r²SCAN's lowest minimum, or from the form with no hole, and r²SCAN's starts may include its result. In \"HSE06, relaxed\", levels and comparisons between sites take the lower of the two forms, unless that hole went over 4.2 Å away. Where it's over 0.1 eV the lower, those comparisons leave out the other methods' values that involve this charge, as a film's means always do. They leave out those values in every method where HSE06's hole didn't stay at the defect, and r²SCAN's lies over 0.2 eV above one that spread or went elsewhere. A hop moves the defect by over 1.5 Å, or changes which anions are bonded to each other. It keeps its charge all the way, and in r²SCAN has a barrier back of at least 0.15 eV. Ways on which the charge leaves for a band weren't aimed at, and don't count. An oxide ion often moves by pushing on the next, so any O within 3 Å of it may make that move. But where the spare's own place moves no more than 1.5 Å, it's called a rearrangement, and isn't ranked among the ion's hops. A peroxide's paths were searched without spin, so a lower one on which its two holes part would be missed. A hop's barrier is r²SCAN's highest saddle over the start, with no zero-point energy or correction for images. Where it has several, those within 0.1 eV of that one were tested too, and some lower ones, as where its prefactor is large. So was every saddle at which a peroxide's bond is over 1.6 Å long, or shared with a third O, as the hybrids raise those. Its rate adds the waiting time over any of them that lengthens the wait by a quarter or more in some method. An untested one may still be the slowest. A rate is along that one way, and counts no time in any minimum but the start. A hop's end may fall further. A single hop may be undone, so these aren't the activation energies of diffusion. Climbing-image nudged elastic bands (NEBs) ran towards the likeliest neighbouring minima. A saddle was sought at each hump, and any that converged was relaxed down both sides, until saddles, or NEBs with no hump, joined the two ends, or a few rounds had run. The lowest hops found are given, with each sort of end in turn. Rates are from harmonic transition-state theory with quantum modes and no thermal expansion, times Skodje and Truhlar's tunnelling factor for a parabolic barrier. A prefactor is one saddle's rate divided by exp(−barrier/kT), so it includes the zero-point energy, which the barrier leaves out. Every method's rate has r²SCAN's prefactor, in which any other mode within 15 cm⁻¹ of zero counts as 15. The modes are the whole cell's, at the lower cutoff. Structures and charges are r²SCAN's. A way that was still unjoined after a few rounds of NEBs was dropped, unless those put it under every joined hop, in which case more were run. In, Ga and Zn count as bonded to O, F or N within 2.65, 2.35 and 2.5 Å, and to Cl within 0.35 more. Two anions are bonded within 2.1 Å, or 2.3 with Cl. A metal's count of O leaves out an added O₂. Its bond to O is broken or made if it passes that length by 0.15 Å on both sides.", "film's_making": "The film is modelled by 8 cubic, periodic and stoichiometric cells of 171 atoms, with no surface and no hydrogen of their own. A learned potential cooled each from a melt, at 10 K/ps from 1,900 to 700 K, at no pressure. r²SCAN relaxed the cells to zero pressure, though a cube keeps a shear stress of about 1 GPa, and aged them: it put a vacancy (neutral, and +2) or a proton at each O, or a hydride beside each metal atom, relaxed, undid that and relaxed again, and kept any form that was over 0.04 eV lower with no O–O or metal–metal bond. A wider search can still find lower ones. A sputtered or ALD film isn't made so, and its structure may differ.", "known_errors": "At 14 sites of seven such defects in two compositions, r²SCAN's search was repeated with about twice the starts and paths. Two, of F and Cl in an O's place, found lower starts and hadn't ended. Of the others' 14 lowest barriers, eight stayed within 0.05 eV, and six fell, by 3 to 23%, so a lower hop is often missed. Converged again in cells four times as large, in r²SCAN at the lower cutoff, 13 barriers moved by 0.06 eV (root mean square; 4% of their mean), and one of them by about 20%. Another, which moves 26 atoms, didn't converge there. At the same structures, 94 r²SCAN barriers, none of them O₂'s, differed in VASP by 0.05 eV (root mean square; 4% of their mean), and the oxide ion's by 9%. Against the RPA at the same structures, 131 barriers of F, Cl, N₂ and the oxide ion differed by 8% in r²SCAN, 4% in HSE06, 5% in DD-PBE0 and 14% in HISS (root mean squares, over their mean of 1.3 eV). But 31 of a peroxide were on average 5% under the RPA's in r²SCAN, and 28% over it in HSE06, 33% in DD-PBE0 and 55% in HISS. These defects' prefactors weren't tested, and nor was the harmonic approximation.", "lab_check": "We know of no measured barrier or rate that is surely this defect's, so these values are unchecked.", "cell": {"atoms": "In18 Ga36 Zn18 O99", "side_Å": 12.86, "film's_density_g/cm³": 5.66}, "site": "cell 1, site 132, an O that was chosen at random, apart from its cell's others", "charges": [{"charge": "−2", "start": {"it_is": "an oxide ion", "its_anions": [{"atom": "O", "its_metals_(and_how_many_O_each_has)": "Ga at 1.92 Å (5 O), In at 2.13 Å (6 O), In at 2.27 Å (6 O), In at 2.30 Å (6 O)", "Bader_charge_e": -1.3}]}, "other_charges'_lowest_forms,_with_electrons_at_the_conduction_edge": {"0": {"away_Å": 5.1, "over_this_start,_with_that_move_but_no_barrier_eV": {"r²SCAN": 1.8, "HSE06": 2.09, "DD-PBE0": 2.98, "HISS": 2.88, "HSE06, relaxed": 2.15}}, "−1": {"away_Å": 0.2, "over_this_start,_with_that_move_but_no_barrier_eV": {"r²SCAN": 1.31, "HSE06": 1.72, "DD-PBE0": 2.2, "HISS": 2.24, "HSE06, relaxed": 1.75}}}, "search": "46 relaxations at neighbouring places, 45 NEBs and 47 saddles, some of which may be the same", "hops": [{"hop": "the spare oxide ion moves on", "the_spare's_place_moves,_whichever_O_takes_it,_by_Å": 3.51, "saddles_on_the_way": 3, "film's_change": {"furthest_move": "O by 1.79 Å", "move_over_0.5_Å": "12 O, 1 Ga and 3 Zn", "bonds_broken": "2 In–O, 3 Ga–O and 4 Zn–O", "bonds_made": "1 Ga–O and 5 Zn–O"}, "saddle": {"its_unstable_mode_moves_most": "O", "moving_O's_metals": "Zn at 1.92 Å (5 O), Zn at 1.99 Å (5 O), Zn at 2.00 Å (5 O), Zn at 2.35 Å (4 O)", "atoms_within_3.5_Å_of_the_moving_O_xyz": "O 0.00 0.00 0.00; Zn 0.71 1.77 0.27; Zn 0.32 -1.55 -1.20; Zn -1.84 0.28 0.74; Zn 0.25 -0.36 2.31; O -1.22 2.24 0.93; Ga -0.70 1.22 -2.34; O -1.36 -1.37 2.08; O -1.17 -2.59 -0.41; O 0.76 0.24 -2.84; O 2.10 -2.30 -0.99; O -0.37 2.81 -1.64; O 2.16 2.37 -0.92; O -3.43 0.16 -0.32", "imaginary_wavenumber_cm⁻¹": 149}, "end": {"it_is": "an oxide ion", "its_anions": [{"atom": "O", "its_metals_(and_how_many_O_each_has)": "Ga at 1.85 Å (4 O), Ga at 1.90 Å (4 O), Ga at 2.10 Å (5 O)", "Bader_charge_e": -1.33}]}, "end_over_the_start_eV": {"r²SCAN": 0.74, "HSE06": 0.78, "DD-PBE0": 0.8, "HISS": 0.82, "HSE06, relaxed": 0.78}, "barrier_eV": {"r²SCAN": 1.13, "HSE06": 1.27, "DD-PBE0": 1.33, "HISS": 1.49, "HSE06, relaxed": 1.27}, "barrier's_range_across_methods": {"eV": 0.36, "percent_of_their_mean": 28}, "repeats": [{"method": "Exact exchange with RPA correlation in our DFT code, on r²SCAN's orbitals, with a screening cutoff of 200 eV and at the same k-point and structures. The program warns of so coarse a mesh, but in one InGaZnO₄ cell a 2×2×2 one moved a level and two barriers of vacancies or H by under 0.01 eV (about 1% of a barrier).", "barrier_eV": 1.23}], "zero-point_change_eV": -0.09, "other_saddles_that_slow_it": [{"over_r²SCAN's_highest_eV": {"r²SCAN": -0.16, "HSE06": -0.15, "DD-PBE0": -0.13, "HISS": -0.06}, "imaginary_wavenumber_cm⁻¹": 55, "zero-point_change_eV": -0.12, "prefactor_THz": {"100 °C": 1400.0, "250 °C": 880.0, "400 °C": 730.0}}], "rates": {"100 °C": {"prefactor_THz": 2100.0, "log10_of_the_rate_per_second": {"r²SCAN": 0.0, "HSE06": -1.9, "DD-PBE0": -2.6, "HISS": -4.9, "HSE06, relaxed": -1.9}, "range_in_decades": 5.0}, "250 °C": {"prefactor_THz": 1600.0, "log10_of_the_rate_per_second": {"r²SCAN": 4.3, "HSE06": 2.9, "DD-PBE0": 2.4, "HISS": 0.7, "HSE06, relaxed": 2.9}, "range_in_decades": 3.6}, "400 °C": {"prefactor_THz": 1400.0, "log10_of_the_rate_per_second": {"r²SCAN": 6.6, "HSE06": 5.5, "DD-PBE0": 5.1, "HISS": 3.7, "HSE06, relaxed": 5.5}, "range_in_decades": 2.9}}, "notes": ["Its prefactor is unusually large, as the modes are much softer at the saddle. The harmonic rate may be too high.", "Its rates count the other saddle given too, while the barrier and the prefactor beside them are those of r²SCAN's highest alone. A height over it is from single points at both saddles, as the search left them, with spin tested only at a narrow gap. Relaxed HSE06 takes HSE06's.", "Much of the cell rearranges on the way, so its barrier and prefactor may depend strongly on the cell's size."]}, {"hop": "the spare oxide ion moves on", "the_spare's_place_moves,_whichever_O_takes_it,_by_Å": 6.07, "saddles_on_the_way": 1, "film's_change": {"furthest_move": "O by 1.95 Å", "move_over_0.5_Å": "10 O, 1 Zn, 1 Ga and 2 In", "bonds_broken": "4 In–O, 3 Ga–O and 1 Zn–O", "bonds_made": "2 In–O, 2 Ga–O and 1 Zn–O"}, "saddle": {"its_unstable_mode_moves_most": "O", "moving_O's_metals": "In at 1.94 Å (5 O), In at 2.07 Å (6 O)", "atoms_within_3.5_Å_of_the_moving_O_xyz": "O 0.00 0.00 0.00; In -0.54 1.10 -1.51; In 0.96 0.53 1.76; O 2.71 0.38 0.60; O 0.15 -1.52 2.37; O -2.09 0.58 1.84; O -2.49 -0.01 -1.49; Ga 2.69 -1.21 -0.25; O 1.48 -2.52 -0.58; O 0.28 2.67 1.66; In -3.14 -0.52 0.49; Ga -1.47 -0.79 2.92; In -1.77 2.65 1.26", "imaginary_wavenumber_cm⁻¹": 88}, "end": {"it_is": "an oxide ion", "its_anions": [{"atom": "O", "its_metals_(and_how_many_O_each_has)": "Ga at 1.81 Å (4 O), Ga at 1.84 Å (5 O)", "Bader_charge_e": -1.3}]}, "end_over_the_start_eV": {"r²SCAN": 0.82, "HSE06": 0.74, "DD-PBE0": 0.73, "HISS": 0.72, "HSE06, relaxed": 0.73}, "barrier_eV": {"r²SCAN": 1.37, "HSE06": 1.35, "DD-PBE0": 1.35, "HISS": 1.38, "HSE06, relaxed": 1.35}, "barrier's_range_across_methods": {"eV": 0.04, "percent_of_their_mean": 3}, "zero-point_change_eV": -0.01, "rates": {"100 °C": {"prefactor_THz": 17.0, "log10_of_the_rate_per_second": {"r²SCAN": -5.2, "HSE06": -5.0, "DD-PBE0": -5.0, "HISS": -5.4, "HSE06, relaxed": -5.0}, "range_in_decades": 0.5}, "250 °C": {"prefactor_THz": 17.0, "log10_of_the_rate_per_second": {"r²SCAN": 0.1, "HSE06": 0.3, "DD-PBE0": 0.3, "HISS": -0.1, "HSE06, relaxed": 0.2}, "range_in_decades": 0.3}, "400 °C": {"prefactor_THz": 18.0, "log10_of_the_rate_per_second": {"r²SCAN": 3.0, "HSE06": 3.2, "DD-PBE0": 3.2, "HISS": 2.9, "HSE06, relaxed": 3.1}, "range_in_decades": 0.3}}, "notes": ["Much of the cell rearranges on the way, so its barrier and prefactor may depend strongly on the cell's size."]}], "barriers_of_the_other_hops_that_were_found,_in_r²SCAN_at_the_lower_cutoff_eV": [1.4, 1.41, 1.64, 1.71], "notes": ["While its hops were searched, it settled 0.14 eV under the first search's lowest form, in r²SCAN, and they start from there.", "r²SCAN's search also met a minimum 0.54 eV under the start, with the defect 6.0 Å away and 18 of the atoms moved by over 0.5 Å. That may be a gain of the film's own."]}, {"charge": "0", "start": {"it_is": "a peroxide ion", "bonds": ["O–O at 1.471 Å"], "its_anions": [{"atom": "O", "its_metals_(and_how_many_O_each_has)": "Ga at 1.91 Å (5 O), Ga at 2.11 Å (5 O)", "Bader_charge_e": -0.74}, {"atom": "O", "its_metals_(and_how_many_O_each_has)": "Ga at 1.95 Å (5 O), Zn at 2.03 Å (4 O)", "Bader_charge_e": -0.7}]}, "other_charges'_lowest_forms,_with_electrons_at_the_conduction_edge": {"−1": {"away_Å": 5.2, "over_this_start,_with_that_move_but_no_barrier_eV": {"r²SCAN": -0.49, "HSE06": -0.36, "DD-PBE0": -0.78, "HISS": -0.65, "HSE06, relaxed": -0.4}}, "−2": {"away_Å": 5.1, "over_this_start,_with_that_move_but_no_barrier_eV": {"r²SCAN": -1.8, "HSE06": -2.09, "DD-PBE0": -2.98, "HISS": -2.88, "HSE06, relaxed": -2.15}}}, "search": "36 relaxations at neighbouring places, 19 NEBs and 23 saddles, some of which may be the same", "hops": [{"hop": "the O–O bond passes to another pair of O", "saddles_on_the_way": 1, "film's_change": {"furthest_move": "O by 1.27 Å", "move_over_0.5_Å": "2 O", "bonds_broken": "1 Ga–O and 1 Zn–O", "bonds_made": "1 Ga–O"}, "saddle": {"its_unstable_mode_moves_most": "O", "bonds": ["O–O at 1.726 Å"], "its_anions": [{"atom": "O", "its_metals_(and_how_many_O_each_has)": "Ga at 1.89 Å (4 O), Ga at 2.07 Å (5 O), In at 2.11 Å (5 O)", "Bader_charge_e": -0.96}, {"atom": "O", "its_metals_(and_how_many_O_each_has)": "Ga at 1.90 Å (5 O), Zn at 2.05 Å (4 O)", "Bader_charge_e": -0.64}], "moving_O's_metals": "Ga at 1.90 Å (5 O), Zn at 2.05 Å (4 O)", "atoms_within_3.5_Å_of_the_moving_O_xyz": "O 0.00 0.00 0.00; O 0.88 -1.46 -0.26; Ga -0.78 -1.43 0.97; Zn 1.04 1.14 -1.35; O -1.43 1.44 0.80; O -1.03 -0.45 2.53; O -0.08 2.74 -0.99; O 1.06 -0.07 -2.89; O -2.38 -1.96 0.17; Ga -2.06 2.18 -0.78; O 2.15 -0.72 2.12; Ga -0.72 1.40 2.68; Ga 2.46 -1.81 0.71; In 0.85 -2.20 -2.24; O 0.81 2.34 2.17; O 2.92 1.29 -0.88; O -1.12 -1.83 -2.70; Ga 0.46 3.38 0.70; O -2.24 1.26 -2.38", "imaginary_wavenumber_cm⁻¹": 318}, "end": {"it_is": "a peroxide ion", "bonds": ["O–O at 1.452 Å"], "its_anions": [{"atom": "O", "its_metals_(and_how_many_O_each_has)": "Ga at 1.85 Å (4 O), In at 2.09 Å (5 O)", "Bader_charge_e": -0.75}, {"atom": "O", "its_metals_(and_how_many_O_each_has)": "Ga at 1.88 Å (5 O), Zn at 2.04 Å (4 O)", "Bader_charge_e": -0.66}]}, "end_over_the_start_eV": {"r²SCAN": 0.97, "HSE06": 1.0, "DD-PBE0": 1.01, "HISS": 1.05}, "barrier_eV": {"r²SCAN": 1.29, "HSE06": 1.63, "DD-PBE0": 1.7, "HISS": 1.9, "HSE06, relaxed": 1.65}, "barrier's_range_across_methods": {"eV": 0.61, "percent_of_their_mean": 37}, "repeats": [{"method": "Exact exchange with RPA correlation in our DFT code, on r²SCAN's orbitals, with a screening cutoff of 200 eV and at the same k-point and structures. The program warns of so coarse a mesh, but in one InGaZnO₄ cell a 2×2×2 one moved a level and two barriers of vacancies or H by under 0.01 eV (about 1% of a barrier).", "barrier_eV": 1.41}], "zero-point_change_eV": -0.05, "rates": {"100 °C": {"prefactor_THz": 56.0, "log10_of_the_rate_per_second": {"r²SCAN": -3.7, "HSE06": -8.2, "DD-PBE0": -9.2, "HISS": -12.0, "HSE06, relaxed": -8.6}, "range_in_decades": 8.2}, "250 °C": {"prefactor_THz": 45.0, "log10_of_the_rate_per_second": {"r²SCAN": 1.2, "HSE06": -2.0, "DD-PBE0": -2.7, "HISS": -4.7, "HSE06, relaxed": -2.3}, "range_in_decades": 5.9}, "400 °C": {"prefactor_THz": 41.0, "log10_of_the_rate_per_second": {"r²SCAN": 3.9, "HSE06": 1.4, "DD-PBE0": 0.9, "HISS": -0.6, "HSE06, relaxed": 1.2}, "range_in_decades": 4.6}}, "notes": ["At the end, relaxing in HSE06 led to another structure, with a move of 1.0 Å, so that has no value."]}], "barriers_of_the_other_hops_that_were_found,_in_r²SCAN_at_the_lower_cutoff_eV": [1.33, 1.4, 1.98, 2.32], "notes": ["In r²SCAN, HSE06, DD-PBE0, HISS and relaxed HSE06, another charge's lowest form lies under the top of every hop that was found, so it may sooner change its charge in a film that has free electrons. Doing so in place may take more."]}], "note_on_the_runs": "A run of rough relaxations has up to four, with the time of all and the steps of the longest.", "run_times": ["rough r²SCAN relaxations of a search, in our DFT code, 22 runs (172 atoms): 282 to 2,398 s each on 4 vCPUs (AMD EPYC, AMD EPYC 9755, Intel Xeon).", "rough r²SCAN bands, with their saddles and descents, in our DFT code, 64 runs (172 atoms): 166 to 7,008 s each on 4 vCPUs (AMD EPYC, AMD EPYC 9755, Intel Xeon).", "r²SCAN saddle search and single point, in our DFT code, 3 runs (172 atoms): 457 to 1,218 s each on 8 vCPUs (AMD EPYC 9755, Intel Xeon).", "single points in HSE06, DD-PBE0, HISS, with the search for lower states, in our DFT code, 5 runs (172 atoms): 39 to 45 s each on one H100.", "HSE06 saddle search and single point, in our DFT code, 2 runs (172 atoms): 31 s each on one H100.", "r²SCAN relaxation and single point, in our DFT code, 3 runs (172 atoms): 277 to 477 s each on 8 vCPUs (Intel Xeon).", "HSE06 relaxation and single point, in our DFT code, 3 runs (172 atoms): 22 to 44 s each on one H100.", "the whole cell's rough r²SCAN force constants, by finite differences, in our DFT code, 6 runs (172 atoms): 180 to 272 s each on one H100.", "single point with r²SCAN, then the RPA, in our DFT code, 4 runs (172 atoms): 92 to 96 s each on one H100.", "single points in HSE06, DD-PBE0, HISS, with the search for lower states, in our DFT code (172 atoms): 821 s on 16 vCPUs (AMD EPYC).", "HSE06 saddle search and single point, in our DFT code (172 atoms): 950 s on 16 vCPUs (AMD EPYC).", "single points in r²SCAN, HSE06, DD-PBE0, HISS, with the search for lower states, in our DFT code, 2 runs (172 atoms): 44 to 47 s each on one H100."]}